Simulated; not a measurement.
{"formula": "K2CePd3S6", "space_group": "Fmmm", "property": "Bader charges", "method": {"name": "r²SCAN+rVV10, with Bader's analysis of the density", "program": "our DFT code", "known_error": "In our tests on over 100 crystals, our DFT code's and VASP's mean charges of an element differed by 0.01 e in the median, and by about 0.3 e at most, in perchlorates, where our DFT code's match a calculation with all the electrons."}, "notes": ["Sites are numbered by element in the order of the structure's list, and are given only where an element's atoms differ by 0.05 e or more.", "A Bader charge is not an oxidation state: in a salt it's usually smaller, and in an alloy it also counts how the atoms share the space.", "Our own script averages the atoms' charges, and gives any maximum of the density on a bond between two like atoms of a non-metal or metalloid to those atoms.", "The remaining notes are on the crystal's structure and ground state.", "r²SCAN leaves the 4f electron of trivalent Ce at the Fermi level, which can make an insulator a metal. A partly filled 4f shell has several states in r²SCAN, and a calculation can end in one that is up to 0.1 eV per atom above the lowest."], "caution": "The crystal's structure or ground state is in some doubt; see the notes after the results.", "values": {"mean_charges_e": {"K": 0.85, "Ce": 1.89, "Pd": 0.28, "S": -0.74}, "charges_of_unlike_sites_e": {"K1": 0.83, "K2": 0.88}, "mean_basin_volumes_Å3": {"K": 21.2, "Ce": 18.0, "Pd": 19.6, "S": 27.2}}, "structure": {"cell": {"a": 9.762, "b": 13.811, "c": 16.813}, "sites": [["K", "8f", 0.25, 0.25, 0.25], ["K", "8h", 0, 0.2059, 0], ["Ce", "8i", 0, 0, 0.3298], ["Pd", "8g", 0.3258, 0, 0], ["Pd", "16n", 0.1606, 0, 0.1552], ["S", "16m", 0, 0.1171, 0.1954], ["S", "32p", 0.1924, 0.1171, 0.3999]], "relaxed_in": "r²SCAN+rVV10", "starting_structure": "a guess, made by putting other elements into another crystal's structure, and relaxing or resizing it with learned potentials"}, "ground_state": {"method": "r²SCAN+rVV10", "program": "our DFT code", "energy_above_hull_meV_per_atom": 0, "magnetic_order": "none"}, "notes_on_the_results": {"notes": ["The remaining notes are on the crystal's structure and ground state.", "At its size, the gap in r²SCAN+rVV10 is typically 20 to 40% too narrow, by our tests, and can be under half the real one.", "Its Ce comes out tetravalent, with no moment, which is doubtful in a compound without N, O, F or Cl: in our tests Ce was trivalent in all 30 such compounds that had a gap and a measured structure, though most of their formulas ask for that. So the real crystal, if it exists, may have moments on Ce, and then a narrower gap or none, whatever the method's usual error."]}, "run_times": {"this_property": ["Our DFT code, r²SCAN+rVV10 single point with Bader charges (24 atoms, 72 k-points): 25 s on 16 vCPUs (AMD EPYC)."]}}